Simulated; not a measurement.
{"formula": "BaLa2Ni9", "space_group": "R-3m", "property": "orbital make-up of the electronic states", "method": {"name": "r²SCAN, with Löwdin's projections of the states", "program": "our DFT code", "known_error": "In our tests on 61 crystals, our DFT code and VASP agreed within 0.05 eV on a centre and 1 point on a share nine times in ten, but another choice of orbitals often changes a share by 10 to 60% of itself, and typically moves a centre by 0.1 eV, or by 0.3 for an early metal's d and 0.7 for a metal's p."}, "notes": ["Our DFT code projects the states on free atoms' orbitals, made orthogonal by Löwdin's method, and our own script averages over energy, so counts and shares are approximate.", "A shell's centre is the mean energy of the middle 80% of its filled states, over all its element's atoms, and its marks are the means around their 10% and 90% points. Its count includes its share of the bonds, so a formally empty shell has one too.", "Energies are from the Fermi level, and states are counted down to −12 eV, or −17 for Ba 5p and La 5d. A shell may have gaps between its marks, so its centre is a mean and needn't be a level. Weight in a distant band can pull a mark far out, and the centre too.", "Densities of states are of both spins, and are converged to about 5%, except beside narrow peaks and in dips. Those at the Fermi level are averaged over about 0.1 eV, so beside a steep edge they take in its tail.", "The rest of the states lies in shells that aren't named, such as most elements' outer s, or in no orbital, as between the atoms. Most metals' empty p shells aren't projected on, so their neighbours' counts and shares take in part of that weight.", "The empty d shell of Ba is projected on for the shares, and not for the counts.", "The d shells of Ba and La are wide enough to take in part of the neighbours' states, so their weight in the filled states and at the Fermi level can be too high.", "The f shell of La is empty in the free atom, so its count is mixed in from other states, and its weight in the filled states and at the Fermi level depends much on the projection.", "These states are calculated without spin–orbit coupling, which would split Ba 5p."], "caution": "The crystal's structure or ground state is in some doubt; see the notes after the results.", "structure": {"cell": {"a": 5.104, "c": 24.54}, "sites": [["Ba", "3a", 0, 0, 0], ["La", "6c", 0, 0, 0.1371], ["Ni", "3b", 0, 0, 0.5], ["Ni", "6c", 0, 0, 0.3317], ["Ni", "18h", 0.1674, 0.8326, 0.2521]], "relaxed_in": "r²SCAN", "starting_structure": "a guess, made by putting other elements into a known structure and scaling its cell"}, "values": {"filled_shells": {"Ba 5p": {"electrons_per_atom": 5.8, "centre_eV": -13.05, "lower_mark_eV": -13.2, "upper_mark_eV": -11.0}, "La 5d": {"electrons_per_atom": 2.6, "centre_eV": -2.77, "lower_mark_eV": -5.2, "upper_mark_eV": -1.0}, "La 4f": {"electrons_per_atom": 0.3, "centre_eV": -1.82, "lower_mark_eV": -3.3, "upper_mark_eV": -0.7}, "Ni 3d": {"electrons_per_atom": 8.9, "centre_eV": -1.82, "lower_mark_eV": -3.1, "upper_mark_eV": -0.7}}, "states_at_the_fermi_level_per_eV_per_atom": 0.61, "mean_states_per_eV_per_atom_in_ranges_from_the_fermi_level": {"−1.5 to 0 eV": 1.98, "−0.3 to 0 eV": 0.56, "0 to 0.3 eV": 0.75, "0 to 1.5 eV": 0.65}, "shares_at_the_fermi_level_percent": {"Ni 3d": 72, "La 5d": 8, "Ba 5d": 4, "La 4f": 1, "the rest": 16}, "states_at_the_fermi_level_per_eV_per_atom_of_its_element": {"Ba 5d": 0.27, "La 5d": 0.29, "La 4f": 0.031, "Ni 3d": 0.59}}, "ground_state": {"method": "r²SCAN", "program": "our DFT code", "energy_above_hull_meV_per_atom": 121, "magnetic_order": "ferromagnetic", "kind_of_order_is_decided_in_this_method": false}, "notes_on_the_results": {"notes": ["Within 1.5 eV of the Fermi level the density of states, per eV and atom and averaged over about 0.1 eV, is highest (3.30) at −1.15 eV. Within 1.5 eV of the Fermi level it is lowest (0.55) at +0.35 eV.", "The remaining notes are on the crystal's structure and ground state.", "The magnetic order is undecided, since the lowest states are too close to rank with confidence. DFT often gives a metal weak moments that the real one lacks, so this one's may not be real."]}, "run_times": {"this_property": ["Our DFT code, r²SCAN single point with density of states, 2 runs (12 atoms, 8×8×8 k-mesh, 15×15×15 k-mesh for the density of states, spin-polarised): 90 s to 2.4 min each on 16 vCPUs.", "Of these, the runs added for the analysis of the shells (methods run: r²SCAN) used 24 vCPU-minutes.", "Of these, the runs added for the analysis of the Fermi level (methods run: r²SCAN) used 38 vCPU-minutes.", "A calculation may also rest on runs that weren't added for it."]}}